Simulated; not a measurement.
{"formula": "LaPtH5", "space_group": "C2/c", "property": "orbital make-up of the electronic states", "method": {"name": "r²SCAN, with Löwdin's projections of the states", "program": "our DFT code", "known_error": "In our tests on 61 crystals, our DFT code and VASP agreed within 0.05 eV on a centre and 1 point on a share nine times in ten, but another choice of orbitals often changes a share by 10 to 60% of itself, and typically moves a centre by 0.1 eV, or by 0.3 for an early metal's d and 0.7 for a metal's p."}, "notes": ["Our DFT code projects the states on free atoms' orbitals, made orthogonal by Löwdin's method, and our own script averages over energy, so counts and shares are approximate.", "A shell's centre is the mean energy of the middle 80% of its filled states, over all its element's atoms, and its marks are the means around their 10% and 90% points. Its count includes its share of the bonds, so a formally empty shell has one too.", "Energies are from the Fermi level, and states are counted down to −12 eV, or −17 for La 5d. A shell may have gaps between its marks, so its centre is a mean and needn't be a level. Weight in a distant band can pull a mark far out, and the centre too.", "Densities of states are of both spins, and are converged to about 5%, except beside narrow peaks and in dips. Those at the Fermi level are averaged over about 0.1 eV, so beside a steep edge they take in its tail.", "The rest of the states lies in shells that aren't named, such as most elements' outer s, or in no orbital, as between the atoms. Most metals' empty p shells aren't projected on, so their neighbours' counts and shares take in part of that weight.", "The d shell of La is wide enough to take in part of the neighbours' states, so its weight in the filled states and at the Fermi level can be too high.", "The f shell of La is empty in the free atom, so its count is mixed in from other states, and its weight in the filled states and at the Fermi level depends much on the projection.", "These states are calculated without spin–orbit coupling, which would split Pt 5d."], "values": {"filled_shells": {"La 5d": {"electrons_per_atom": 1.8, "centre_eV": -4.32, "lower_mark_eV": -8.0, "upper_mark_eV": -1.0}, "La 4f": {"electrons_per_atom": 0.2, "centre_eV": -3.17, "lower_mark_eV": -6.5, "upper_mark_eV": -0.4}, "Pt 5d": {"electrons_per_atom": 8.8, "centre_eV": -5.16, "lower_mark_eV": -8.2, "upper_mark_eV": -3.3}, "H 1s": {"electrons_per_atom": 1.1, "centre_eV": -5.83, "lower_mark_eV": -8.7, "upper_mark_eV": -2.9}}, "states_at_the_fermi_level_per_eV_per_atom": 0.083, "mean_states_per_eV_per_atom_in_ranges_from_the_fermi_level": {"−1.5 to 0 eV": 0.094, "−0.3 to 0 eV": 0.047, "0 to 0.3 eV": 0.11, "0 to 1.5 eV": 0.55}, "shares_at_the_fermi_level_percent": {"La 5d": 39, "Pt 5d": 29, "H 1s": 18, "La 4f": 10, "the rest": 4}, "states_at_the_fermi_level_per_eV_per_atom_of_its_element": {"La 5d": 0.23, "La 4f": 0.06, "Pt 5d": 0.17, "H 1s": 0.021}}, "structure": {"cell": {"a": 8.203, "b": 4.73, "c": 8.193, "beta": 111.32}, "sites": [["La", "4c", 0.25, 0.25, 0], ["Pt", "4e", 0, 0.2513, 0.25], ["H", "4e", 0, 0.6258, 0.25], ["H", "8f", 0.0477, 0.2306, 0.4624], ["H", "8f", 0.2121, 0.2284, 0.2974]], "relaxed_in": "r²SCAN", "starting_structure": "a guess, made by putting other elements into another crystal's structure, and relaxing or resizing it with learned potentials"}, "ground_state": {"method": "r²SCAN", "program": "our DFT code", "energy_above_hull_meV_per_atom": 0, "magnetic_order": "none"}, "notes_on_the_results": {"notes": ["Within 1.5 eV of the Fermi level the density of states, per eV and atom and averaged over about 0.1 eV, is highest (4.48) at the upper end of that range. Within 1.5 eV of the Fermi level it is lowest (0.042) at −0.20 eV."]}, "run_times": {"this_property": ["Our DFT code, r²SCAN single point with density of states (14 atoms, 9×9×9 k-mesh, 16×16×16 k-mesh for the density of states): 1.8 min on 16 vCPUs (Intel Xeon)."]}}